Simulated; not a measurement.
{"formula": "NiHf2S4", "space_group": "Cm", "property": "Pockels effect", "method": {"name": "r²SCAN perturbation theory for χ⁽²⁾, the Raman tensors, the Born charges and the vibrations at Γ, in a clamped cell at 0 K and at low optical frequency", "program": "The DFT code, with our own scripts for combining those by Veithen, Gonze and Ghosez's formula", "known_error": "The error of these figures isn't known, since our tests against measurement counted no such run."}, "notes": ["The values leave out spin–orbit coupling."], "caution": "Some of these results are doubtful; see the notes after them.", "structure": {"cell": {"a": 13.202, "b": 3.657, "c": 6.251, "beta": 118.33}, "sites": [["Ni", "2a", 0, 0, 0], ["Hf", "2a", 0.1776, 0, 0.5025], ["Hf", "2a", 0.6718, 0, 0.0093], ["S", "2a", 0.0508, 0, 0.7089], ["S", "2a", 0.3012, 0, 0.2972], ["S", "2a", 0.5464, 0, 0.2173], ["S", "2a", 0.8017, 0, 0.798]], "relaxed_in": "r²SCAN", "starting_structure": "a guess, made by putting other elements into another crystal's structure, and relaxing or resizing it with learned potentials"}, "values": {"largest_r_pm_per_V": null, "largest_n3r_pm_per_V": null, "largest_n3r_over_the_permittivity_along_the_field_pm_per_V": null}, "ground_state": {"method": "r²SCAN", "program": "dft", "energy_above_hull_meV_per_atom": 13, "magnetic_order": "none"}, "notes_on_the_results": {"notes": ["This run failed a check, so its figures are only in these notes, as calculated, and aren't given as values. In r²SCAN the gap is only 0.29 eV, under our limit of 0.3 eV, below which a response of third order may be far off. In r²SCAN the least direct gap is only 0.29 eV, under our limit of 0.7 eV, below which a response of third order depends strongly on the gap, and may not be converged. In r²SCAN the least direct gap is only 0.29 eV, under our limit of 0.3 eV, below which the response to a field may not be converged.", "The electrons' response keeps r²SCAN's own gap, which is about 0.3 eV on its k-mesh, though a mesh can miss the band edges. The cell is clamped, as above its acoustic resonances, so the part that a piezoelectric strain adds is left out.", "r in pm/V, with its electrons' and its ions' parts in brackets, and x along a, y along b and z normal to both: r₃₃ = −8.36 (−3.16, −5.20), r₁₃ = −5.82 (−1.92, −3.90), r₃₁ = +4.11 (+3.43, +0.68), r₆₂ = −3.38 (−0.95, −2.43), r₂₁ = −1.27 (−0.82, −0.45), r₁₁ = −1.26 (−0.46, −0.80), and the other independent entries are smaller.", "The largest coefficient for any polarisation of the light and direction of the field is 9.59 pm/V, for light polarised at θ = 13° from z and φ = 180° from x, and a field at θ = 26° from z and φ = 180° from x. The clamped permittivity along that field is 31.3.", "Of that coefficient, taken as positive, the electrons give +6.10 pm/V and the ions +3.49. The ions' largest parts come from the vibrations at 127 cm⁻¹ (+2.15 pm/V, with its kinetic energy 64% on Hf, 22% on Ni and 13% on S), 218 cm⁻¹ (+0.59 pm/V, with 82% on S and 12% on Hf) and 83 cm⁻¹ (+0.51 pm/V, with 90% on Hf).", "The electrons' refractive index n at low frequency is 3.450 for light polarised at θ = 67° from z and φ = 0° from x; 3.736 at θ = 23° from z and φ = 180° from x; 3.873 along b (x lies along a, and z is normal to a and b). A field E changes the refractive index n by −n³rE/2.", "The product n³r reaches 498 pm/V, for about the same light and field as r.", "The ratio of n³r to the clamped permittivity along the field reaches 16.2 pm/V, for light polarised at θ = 14° from z and φ = 180° from x, and a field at θ = 59° from z and φ = 180° from x. There n is 3.729, the clamped permittivity is 25.9, and r is 8.08 pm/V, of which the electrons give +6.04 pm/V and the ions +2.04. The ions' largest parts come from the vibrations at 127 cm⁻¹ (+1.64 pm/V, with its kinetic energy 64% on Hf, 22% on Ni and 13% on S) and 285 cm⁻¹ (−0.47 pm/V, with 88% on S).", "The remaining notes are on the crystal's structure and ground state.", "In r²SCAN, a gap as narrow as this crystal's is often half the real one, or less."]}, "run_times": {"this_property": ["r²SCAN DFPT Raman tensors and χ⁽²⁾ with their ground state (7 atoms, 196 k-points, 1,008-point k-mesh for the density and further k-points of its own for the field's response): 12 min on 16 vCPUs (AMD EPYC).", "r²SCAN DFPT Γ-point phonons, permittivity and Born charges with their ground state (7 atoms, 288 k-points, further k-points of its own for the field's response): 92 s on 16 vCPUs (AMD EPYC).", "Together these used 3.5 vCPU-hours."]}}